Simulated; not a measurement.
{"material": "amorphous Sb₂₅Ge₁₇Si₁₀S₄₈", "family": "chalcogenide glasses", "design": {"Ge": 17, "As": 0, "Sb": 25, "Si": 10, "Ga": 0, "chalcogens": {"S": 100}}, "nominal_atomic_percent": {"Sb": 25, "Ge": 17, "Si": 10, "S": 48.0}, "method": "One small cell of this glass, which a learned potential quenched from the melt. r²SCAN-D3 in the DFT code relaxed the atoms without spin, in a cell whose volume the potential had set, and HSE06 was run on the result. A gap lies between a cell's highest filled and lowest empty levels at Γ. The gap without tail states leaves about four orbitals per hundred atoms out of each band. The formation energy is from the elements' crystals, with no correction. The quench is many orders of magnitude faster than any real melt's, and the glass has no hydrogen or pores, so a deposited film may be denser or lighter. This composition may crystallise or unmix when it is really melted. In tests r²SCAN-D3 lowered the potential's resting cells by 20 to 75 meV/atom, so the potential's structures are approximate.", "check_against_measurements": "None of these values has been checked against measurements.", "atoms_in_the_cell": {"Ge": 14, "S": 39, "Sb": 20, "Si": 8}, "shows_crystalline_order": false, "formation_energy_ev_per_atom": -0.281, "r2scan_gap_ev": 1.077, "r2scan_gap_without_tail_states_ev": 1.763, "hse06_gap_ev": 1.355, "hse06_gap_without_tail_states_ev": 2.15, "relaxation": {"converged": true, "steps": 13, "energy_change_ev": -1.983, "largest_force_left_ev_per_angstrom": 0.056}, "structure_from_the_learned_potential": {"cubic_cell_side_angstrom": 13.152, "positions_angstrom": {"Ge": [[7.778, 11.54, 1.954], [5.802, 11.755, 5.614], [5.373, 5.543, 2.16], [8.211, 5.969, 6.816], [6.819, 4.293, 12.124], [6.157, 3.488, 3.47], [2.24, 0.086, 7.863], [5.121, 7.033, 12.403], [4.287, 0.648, 11.053], [11.639, 4.345, 5.524], [1.954, 9.03, 0.258], [8.334, 2.948, 4.586], [8.16, 1.827, 6.799], [0.363, 10.713, 6.454]], "S": [[9.542, 4.917, 4.859], [6.053, 9.217, 12.124], [1.882, 4.226, 7.052], [2.689, 6.606, 4.629], [6.997, 6.138, 0.637], [12.524, 6.402, 5.53], [8.066, 3.769, 8.143], [5.642, 1.454, 2.641], [3.108, 5.014, 10.282], [3.844, 7.033, 1.198], [7.908, 11.842, 4.514], [12.171, 8.23, 2.26], [4.882, 6.113, 7.468], [9.992, 10.739, 1.903], [1.921, 0.794, 12.211], [12.801, 3.157, 4.083], [13.12, 12.794, 7.414], [3.613, 10.676, 0.64], [2.715, 8.734, 11.208], [5.628, 0.032, 12.879], [6.72, 9.477, 2.473], [6.141, 9.511, 6.017], [10.076, 6.4, 8.169], [0.071, 10.892, 12.87], [4.616, 3.615, 5.131], [10.565, 3.882, 10.616], [11.579, 3.25, 7.491], [7.946, 2.665, 0.255], [6.008, 6.641, 4.15], [4.209, 11.559, 10.253], [9.202, 8.443, 4.611], [2.781, 10.998, 6.957], [9.492, 1.709, 3.145], [4.765, 3.464, 12.997], [0.852, 11.494, 4.257], [2.657, 0.978, 5.724], [4.299, 11.727, 3.861], [12.152, 0.469, 1.803], [1.707, 7.347, 7.955]], "Sb": [[9.937, 13.141, 8.05], [1.336, 12.565, 1.101], [12.925, 6.759, 11.798], [13.123, 6.084, 1.508], [9.405, 12.432, 11.992], [7.838, 9.787, 9.249], [11.67, 2.287, 0.109], [5.848, 0.667, 7.443], [0.705, 4.294, 10.593], [10.577, 4.768, 1.309], [11.526, 0.459, 10.507], [11.565, 1.035, 4.284], [1.299, 3.076, 0.015], [11.831, 9.303, 9.565], [9.685, 9.618, 11.443], [10.136, 6.005, 11.878], [9.7, 8.338, 2.124], [7.593, 12.625, 9.635], [10.05, 10.286, 7.489], [0.333, 11.487, 10.439]], "Si": [[10.111, 4.347, 8.597], [1.339, 6.118, 6.222], [2.944, 5.631, 8.286], [4.534, 5.723, 5.363], [6.014, 1.906, 0.616], [4.185, 10.139, 11.802], [2.67, 12.122, 5.111], [7.509, 9.696, 4.422]]}}, "structure_relaxed_by_dft": {"cubic_cell_side_angstrom": 13.152, "positions_angstrom": {"Ge": [[7.723, 11.832, 2.016], [6.091, 11.89, 5.602], [5.645, 5.845, 2.152], [8.093, 5.972, 6.996], [7.062, 4.48, 12.068], [5.911, 3.668, 3.309], [2.339, 13.146, 7.846], [5.086, 7.132, 12.286], [4.286, 0.71, 10.973], [11.373, 4.43, 5.624], [1.746, 9.032, 0.387], [8.008, 3.002, 4.621], [8.164, 1.759, 6.86], [0.698, 10.323, 6.42]], "S": [[9.267, 4.999, 4.974], [6.089, 9.374, 12.299], [1.754, 4.257, 6.962], [2.43, 6.825, 4.673], [7.268, 6.252, 0.711], [12.273, 6.476, 5.634], [7.898, 3.76, 8.171], [5.459, 1.673, 2.421], [3.182, 4.914, 10.166], [3.879, 6.742, 1.183], [8.164, 12.066, 4.522], [12.269, 8.406, 2.13], [4.751, 6.142, 7.36], [10.027, 11.151, 1.609], [1.908, 0.861, 12.14], [12.516, 3.284, 4.149], [0.041, 12.329, 7.604], [3.573, 10.768, 0.776], [2.9, 8.593, 11.436], [5.609, 0.094, 12.74], [6.952, 9.63, 2.559], [6.6, 9.726, 6.142], [9.98, 6.296, 8.373], [0.198, 10.891, 12.985], [4.243, 3.8, 4.802], [10.457, 3.666, 10.689], [11.357, 3.177, 7.468], [8.032, 2.607, 13.144], [5.881, 6.856, 4.223], [3.955, 11.61, 10.37], [9.718, 8.857, 4.464], [3.057, 10.937, 6.944], [9.238, 1.919, 3.078], [4.928, 3.568, 12.666], [1.104, 11.198, 4.214], [2.598, 0.879, 5.675], [4.594, 11.732, 3.929], [12.207, 0.691, 1.886], [1.513, 7.28, 8.049]], "Sb": [[10.055, 12.608, 7.973], [1.673, 12.474, 0.962], [13.124, 6.623, 12.082], [12.96, 6.077, 1.803], [9.166, 12.058, 12.147], [7.852, 9.282, 9.197], [11.73, 2.427, 0.171], [5.785, 0.526, 7.568], [0.791, 4.277, 10.608], [10.433, 4.764, 1.366], [11.16, 0.167, 10.528], [11.316, 1.105, 4.11], [1.434, 3.151, 13.144], [11.868, 9.082, 9.837], [9.606, 9.279, 11.533], [10.311, 5.95, 11.853], [9.805, 8.67, 1.878], [7.584, 12.161, 9.406], [10.214, 9.73, 7.604], [0.216, 11.518, 10.196]], "Si": [[9.964, 4.229, 8.723], [1.141, 6.178, 6.249], [2.857, 5.619, 8.23], [4.297, 5.882, 5.26], [6.044, 2.004, 0.388], [4.206, 10.214, 11.917], [2.832, 12.033, 5.086], [7.893, 9.879, 4.438]]}}, "run_times": ["a learned potential's quench at 0.5 K/ps in LAMMPS, 4 melts to a run, 4 runs (400 atoms): 6,809 to 6,998 s each on 4 vCPUs (AMD EPYC).", "a learned potential's quench of 6 small cells in LAMMPS (81 atoms): 297 s on 4 vCPUs (AMD EPYC).", "r²SCAN-D3 relaxation, 6 runs (79 to 81 atoms): 72 to 194 s each on 16 vCPUs (AMD EPYC, Intel Xeon).", "r²SCAN-D3 single point, 6 runs (79 to 81 atoms): 8 to 26 s each on 16 vCPUs (AMD EPYC, Intel Xeon).", "HSE06 single point, 6 runs (79 to 81 atoms): 23 to 56 s each on 16 vCPUs (AMD EPYC, Intel Xeon)."]}